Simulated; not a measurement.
{"series": "Wet etching by HO₂⁻, keeping its O–O bond, with 3 further water molecules: Si(OH)₃ bound to a glass's dopant through O", "what_changes": "the group that leaves", "about": "These values are gathered from the members' own records, and the series may have further members that aren't given here. A pair of members is compared in the methods that have both. The methods disagree on it if two put it in opposite orders, each by more than any stated margin, and it's otherwise too close to tell if one is within that margin. Signs are counted likewise. A percentage is null where the mean size is within the margin. Agreement between methods doesn't show that they're right.", "quantities": [{"quantity": "the free-energy barrier at 25 °C, in kJ/mol, as the largest rise from the separate reactants, their complex or an intermediate", "methods_and_checks": ["Each cluster is a free molecule, whose name gives the bond that breaks after a dash, or as atoms 1 and 2 of its SMILES, and one step's rate isn't a film's etch rate. The functionals' values are def2-TZVPD single points by PySCF 2.15.1, in SMD water unless another continuum is named, on B3LYP-D4's structures, which a learned potential proposed, and with B3LYP-D4's vibrations. Any CCSD(T) is Psi4 1.11's DLPNO, with MP2's correction to the basis limit and ωB97M-V's solvation. The separate reactants are the cluster alone, and the etchant with its waters, each at 1 mol/L but for water, which is pure. Every method's barrier is along the path whose top is the lowest found by ωB97M-V, though it may start from a minimum beside that path, and every method's highest free energy is on that same path, which needn't be the lowest by the other methods. These calculations missed their check against measurements. ωB97M-V's barriers are 13 kJ/mol (17%) off on average for molecules in water, and order 49 of 53 clearly different pairs rightly, but its differences are about as far off as the measured ones are large. Against films' etch rates it's 27 kJ/mol (30%) off for Si, Ge and their compounds, and 44 (54%) too low for metals' oxides. It orders only 24 of 35 clear pairs of films rightly, and wrongly makes nitride faster than silica in dilute HF, and Ge slower than Si in H₂O₂."], "members": [{"member": "Si(OH)₃–OSi(OH)₃", "note": "Associative.", "ωB97M-V": 58.7, "PBE0-D3(BJ)": 64.6, "r²SCAN-D4": 59.2, "LC-ωPBE-D3(BJ)": 63.1, "ωB97M-V in C-PCM": 58.4}, {"member": "Si(OH)₃–OB(OH)₂", "note": "Associative.", "ωB97M-V": 51.3, "PBE0-D3(BJ)": 60.1, "r²SCAN-D4": 57.0, "LC-ωPBE-D3(BJ)": 57.4, "ωB97M-V in C-PCM": 47.5}, {"member": "Si(OH)₃–OB(OH)₃⁻", "note": "Associative. Its record lists a doubt.", "ωB97M-V": 76.6, "PBE0-D3(BJ)": 75.7, "r²SCAN-D4": 63.9, "LC-ωPBE-D3(BJ)": 82.1, "ωB97M-V in C-PCM": 68.2}, {"member": "Si(OH)₃–OPO(OH)₂", "note": "Associative.", "ωB97M-V": 64.1, "PBE0-D3(BJ)": 65.5, "r²SCAN-D4": 56.0, "LC-ωPBE-D3(BJ)": 61.0, "ωB97M-V in C-PCM": 69.8}, {"member": "Si(OH)₃–OAs(OH)₂", "note": "Associative.", "ωB97M-V": 40.8, "PBE0-D3(BJ)": 51.7, "r²SCAN-D4": 45.8, "LC-ωPBE-D3(BJ)": 47.2, "ωB97M-V in C-PCM": 40.6}, {"member": "Si(OH)₃–OGe(OH)₃", "note": "Associative.", "ωB97M-V": 54.8, "PBE0-D3(BJ)": 58.9, "r²SCAN-D4": 54.9, "LC-ωPBE-D3(BJ)": 58.0, "ωB97M-V in C-PCM": 54.0}, {"member": "Si(OH)₃–OSO₂OH", "note": "Associative.", "ωB97M-V": 46.9, "PBE0-D3(BJ)": 49.9, "r²SCAN-D4": 43.5, "LC-ωPBE-D3(BJ)": 46.3, "ωB97M-V in C-PCM": 58.1}], "agreement": {"margin": 4.0, "all methods": {"on_each_member's_sign": {"agree": 7, "disagree": 0}, "on_each_pair's_order": {"agree": 10, "disagree": 2, "too_close_to_tell": 9}}, "PBE0-D3(BJ) against ωB97M-V": {"on_each_member's_sign": {"agree": 7, "disagree": 0}, "on_each_pair's_order": {"agree": 17, "disagree": 0, "too_close_to_tell": 4}, "mean_difference": 4.74, "mean_absolute_difference_as_percent_of_the_mean_size": 8.9, "mean_absolute_difference_in_changes_between_members_as_percent_of_their_mean_size": 35.6}, "r²SCAN-D4 against ωB97M-V": {"on_each_member's_sign": {"agree": 7, "disagree": 0}, "on_each_pair's_order": {"agree": 14, "disagree": 0, "too_close_to_tell": 7}, "mean_difference": -1.84, "mean_absolute_difference_as_percent_of_the_mean_size": 9.0, "mean_absolute_difference_in_changes_between_members_as_percent_of_their_mean_size": 57.2}, "LC-ωPBE-D3(BJ) against ωB97M-V": {"on_each_member's_sign": {"agree": 7, "disagree": 0}, "on_each_pair's_order": {"agree": 15, "disagree": 0, "too_close_to_tell": 6}, "mean_difference": 3.13, "mean_absolute_difference_as_percent_of_the_mean_size": 7.5, "mean_absolute_difference_in_changes_between_members_as_percent_of_their_mean_size": 29.6}, "ωB97M-V in C-PCM against ωB97M-V": {"on_each_member's_sign": {"agree": 7, "disagree": 0}, "on_each_pair's_order": {"agree": 15, "disagree": 2, "too_close_to_tell": 4}, "mean_difference": 0.486, "mean_absolute_difference_as_percent_of_the_mean_size": 7.7, "mean_absolute_difference_in_changes_between_members_as_percent_of_their_mean_size": 52.5}}}, {"quantity": "the path's highest free energy above the separate reactants at 25 °C, in kJ/mol", "methods_and_checks": ["Each cluster is a free molecule, whose name gives the bond that breaks after a dash, or as atoms 1 and 2 of its SMILES, and one step's rate isn't a film's etch rate. The functionals' values are def2-TZVPD single points by PySCF 2.15.1, in SMD water unless another continuum is named, on B3LYP-D4's structures, which a learned potential proposed, and with B3LYP-D4's vibrations. Any CCSD(T) is Psi4 1.11's DLPNO, with MP2's correction to the basis limit and ωB97M-V's solvation. The separate reactants are the cluster alone, and the etchant with its waters, each at 1 mol/L but for water, which is pure. Every method's barrier is along the path whose top is the lowest found by ωB97M-V, though it may start from a minimum beside that path, and every method's highest free energy is on that same path, which needn't be the lowest by the other methods. These calculations missed their check against measurements. ωB97M-V's barriers are 13 kJ/mol (17%) off on average for molecules in water, and order 49 of 53 clearly different pairs rightly, but its differences are about as far off as the measured ones are large. Against films' etch rates it's 27 kJ/mol (30%) off for Si, Ge and their compounds, and 44 (54%) too low for metals' oxides. It orders only 24 of 35 clear pairs of films rightly, and wrongly makes nitride faster than silica in dilute HF, and Ge slower than Si in H₂O₂."], "members": [{"member": "Si(OH)₃–OSi(OH)₃", "ωB97M-V": 48.6, "PBE0-D3(BJ)": 45.8, "r²SCAN-D4": 38.1, "LC-ωPBE-D3(BJ)": 56.9, "ωB97M-V in C-PCM": 40.0}, {"member": "Si(OH)₃–OB(OH)₂", "ωB97M-V": 44.9, "PBE0-D3(BJ)": 47.4, "r²SCAN-D4": 41.1, "LC-ωPBE-D3(BJ)": 54.1, "ωB97M-V in C-PCM": 33.5}, {"member": "Si(OH)₃–OB(OH)₃⁻", "ωB97M-V": 76.6, "PBE0-D3(BJ)": 75.7, "r²SCAN-D4": 63.9, "LC-ωPBE-D3(BJ)": 82.1, "ωB97M-V in C-PCM": 68.2}, {"member": "Si(OH)₃–OPO(OH)₂", "ωB97M-V": -13.2, "PBE0-D3(BJ)": -20.2, "r²SCAN-D4": -29.4, "LC-ωPBE-D3(BJ)": -14.4, "ωB97M-V in C-PCM": -14.5}, {"member": "Si(OH)₃–OAs(OH)₂", "ωB97M-V": 40.8, "PBE0-D3(BJ)": 44.1, "r²SCAN-D4": 34.1, "LC-ωPBE-D3(BJ)": 47.2, "ωB97M-V in C-PCM": 27.3}, {"member": "Si(OH)₃–OGe(OH)₃", "ωB97M-V": 49.7, "PBE0-D3(BJ)": 46.7, "r²SCAN-D4": 37.2, "LC-ωPBE-D3(BJ)": 58.0, "ωB97M-V in C-PCM": 40.4}, {"member": "Si(OH)₃–OSO₂OH", "ωB97M-V": -67.4, "PBE0-D3(BJ)": -68.9, "r²SCAN-D4": -71.8, "LC-ωPBE-D3(BJ)": -64.4, "ωB97M-V in C-PCM": -63.5}], "agreement": {"margin": 4.0, "all methods": {"on_each_member's_sign": {"agree": 7, "disagree": 0}, "on_each_pair's_order": {"agree": 15, "disagree": 0, "too_close_to_tell": 6}}, "PBE0-D3(BJ) against ωB97M-V": {"on_each_member's_sign": {"agree": 7, "disagree": 0}, "on_each_pair's_order": {"agree": 15, "disagree": 0, "too_close_to_tell": 6}, "mean_difference": -1.34, "mean_absolute_difference_as_percent_of_the_mean_size": 6.2, "mean_absolute_difference_in_changes_between_members_as_percent_of_their_mean_size": 7.7}, "r²SCAN-D4 against ωB97M-V": {"on_each_member's_sign": {"agree": 7, "disagree": 0}, "on_each_pair's_order": {"agree": 16, "disagree": 0, "too_close_to_tell": 5}, "mean_difference": -9.54, "mean_absolute_difference_as_percent_of_the_mean_size": 19.6, "mean_absolute_difference_in_changes_between_members_as_percent_of_their_mean_size": 10.5}, "LC-ωPBE-D3(BJ) against ωB97M-V": {"on_each_member's_sign": {"agree": 7, "disagree": 0}, "on_each_pair's_order": {"agree": 18, "disagree": 0, "too_close_to_tell": 3}, "mean_difference": 5.64, "mean_absolute_difference_as_percent_of_the_mean_size": 12.3, "mean_absolute_difference_in_changes_between_members_as_percent_of_their_mean_size": 7.9}, "ωB97M-V in C-PCM against ωB97M-V": {"on_each_member's_sign": {"agree": 7, "disagree": 0}, "on_each_pair's_order": {"agree": 19, "disagree": 0, "too_close_to_tell": 2}, "mean_difference": -6.94, "mean_absolute_difference_as_percent_of_the_mean_size": 16.5, "mean_absolute_difference_in_changes_between_members_as_percent_of_their_mean_size": 13.0}}}]}